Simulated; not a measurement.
{"formula": "LaSiF7", "space_group": "P2_1/c", "property": "phonon spectrum", "method": {"name": "harmonic phonons by finite displacements in r²SCAN", "program": "The DFT code for the forces and phonopy 4.13 for the interpolation, with our own scripts for the force constants and sums", "known_error": "In our tests of r²SCAN on insulators without moments, the highest optical frequency at Γ, without any longitudinal shift, was typically 1.3% from the measured one (91 crystals) and the entropy at 298 K 1.2% (62), with nine in ten within about 6 and 4%, but one soft polar mode was 30% too low."}, "notes": ["The force constants are from frozen waves at 8 distinct wavevectors, on a superlattice that is at least 10 Å across.", "The LO–TO splitting is from Born charges and ε∞ found by perturbation theory with r²SCAN.", "The optical frequencies at Γ are without the shift of the longitudinal modes.", "The sums over the modes are given whether or not the crystal survives to each temperature, and leave out anharmonicity and thermal expansion.", "An instability between the calculated wavevectors could be missed, as could a weak one to a uniform strain.", "The Debye temperature is that of a Debye spectrum with the same mean frequency, and can lie far from the usual one, which rests on the sound waves.", "The dispersion's lines are in the reciprocal axes of the conventional cell, and run from Γ up to the wave that doubles the primitive cell. A point with * is interpolated, which is least sure for the lowest branches, and can make a real mode imaginary. At ζ = 0 the longitudinal modes have their shift for that direction. Only the lowest and the highest modes are listed, and … stands for the rest.", "Wavevectors q are in the reciprocal axes of the conventional cell.", "The remaining notes are on the crystal's structure and ground state.", "The gap of a halide in r²SCAN is typically 25 to 35% too narrow, by our tests."], "caution": "The crystal's structure or ground state is in some doubt; see the notes after the results.", "values": {"has_imaginary_modes": false, "highest_frequency_cm-1": 842, "optical_frequencies_at_gamma_cm-1": [56, 69, 70, 73, 76, 82, 82, 82, 87, 89, 94, 96, 102, 103, 104, 106, 110, 115, 119, 126, 133, 134, 140, 141, 142, 160, 163, 166, 172, 175, 182, 184, 187, 190, 208, 209, 219, 226, 229, 243, 246, 246, 250, 250, 261, 262, 265, 270, 270, 275, 278, 280, 280, 303, 314, 340, 362, 373, 376, 381, 386, 387, 391, 393, 393, 396, 398, 399, 402, 471, 473, 473, 475, 476, 476, 479, 479, 481, 481, 482, 482, 484, 486, 490, 493, 497, 504, 504, 563, 688, 688, 691, 694, 695, 696, 698, 699, 699, 704, 712, 719, 720, 729, 808, 841], "highest_longitudinal_frequency_at_gamma_cm-1": 842, "frequencies_at_zone_boundary_cm-1": {"q = (1/2, 1/2, 0)": [33, 33, 61, 61, 68, 68, 85, 85, 90, 90, 104, 104, 107, 107, 111, 111, 115, 115, 125, 125, 131, 131, 135, 135, 142, 142, 151, 151, 158, 158, 164, 164, 170, 170, 174, 174, 202, 202, 207, 207, 243, 243, 258, 258, 259, 259, 263, 263, 269, 269, 271, 271, 276, 276, 279, 279, 332, 332, 337, 337, 377, 377, 380, 380, 383, 383, 387, 387, 393, 393, 394, 394, 472, 472, 474, 474, 477, 477, 481, 481, 485, 485, 489, 489, 492, 492, 497, 497, 505, 505, 565, 565, 687, 687, 690, 690, 698, 698, 703, 703, 705, 705, 712, 712, 736, 736, 808, 808], "q = (1/2, 0, 0)": [36, 48, 57, 63, 64, 66, 76, 77, 77, 81, 83, 94, 97, 97, 100, 101, 105, 109, 109, 110, 112, 114, 124, 127, 130, 136, 139, 143, 152, 156, 160, 172, 174, 178, 195, 196, 198, 210, 219, 220, 226, 230, 243, 244, 247, 251, 251, 259, 265, 266, 271, 272, 276, 277, 279, 281, 304, 313, 363, 367, 378, 379, 380, 381, 388, 390, 394, 394, 396, 397, 399, 401, 471, 472, 475, 476, 479, 479, 480, 481, 484, 485, 488, 491, 496, 496, 498, 500, 500, 501, 506, 506, 693, 694, 694, 695, 697, 697, 698, 701, 702, 717, 718, 727, 758, 787, 804, 823], "q = (0, 1/2, 0)": [40, 40, 74, 74, 79, 79, 83, 83, 92, 92, 96, 96, 107, 107, 109, 109, 117, 117, 125, 125, 134, 134, 135, 135, 137, 137, 144, 144, 158, 158, 165, 165, 171, 171, 174, 174, 203, 203, 207, 207, 244, 244, 255, 255, 257, 257, 263, 263, 266, 266, 274, 274, 276, 276, 280, 280, 331, 331, 337, 337, 379, 379, 381, 381, 382, 382, 385, 385, 392, 392, 392, 392, 475, 475, 478, 478, 480, 480, 487, 487, 490, 490, 491, 491, 492, 492, 497, 497, 503, 503, 536, 536, 690, 690, 692, 692, 701, 701, 706, 706, 712, 712, 726, 726, 740, 740, 788, 788], "q = (0, 0, 1/2)": [48, 48, 56, 56, 66, 66, 69, 69, 80, 80, 83, 83, 90, 90, 97, 97, 100, 100, 106, 106, 124, 124, 130, 130, 135, 135, 146, 146, 154, 154, 159, 159, 176, 176, 191, 191, 210, 210, 222, 222, 233, 233, 244, 244, 254, 254, 265, 265, 267, 267, 273, 273, 278, 278, 280, 280, 309, 309, 350, 350, 375, 375, 383, 383, 391, 391, 393, 393, 398, 398, 400, 400, 472, 472, 475, 475, 475, 475, 479, 479, 480, 480, 484, 484, 489, 489, 495, 495, 504, 504, 521, 521, 689, 689, 694, 694, 697, 697, 698, 698, 701, 701, 715, 715, 774, 774, 842, 842], "q = (1/2, 1/2, 1/2)": [50, 50, 62, 62, 73, 73, 86, 86, 95, 95, 96, 96, 105, 105, 108, 108, 120, 120, 126, 126, 129, 129, 133, 133, 144, 144, 146, 146, 157, 157, 158, 158, 175, 175, 175, 175, 202, 202, 207, 207, 249, 249, 250, 250, 260, 260, 262, 262, 267, 267, 271, 271, 277, 277, 281, 281, 333, 333, 335, 335, 379, 379, 381, 381, 382, 382, 384, 384, 393, 393, 394, 394, 473, 473, 475, 475, 479, 479, 480, 480, 485, 485, 490, 490, 497, 497, 500, 500, 523, 523, 528, 528, 689, 689, 689, 689, 697, 697, 702, 702, 709, 709, 714, 714, 774, 774, 775, 775], "q = (1/2, 0, 1/2)": [54, 54, 60, 60, 71, 71, 74, 74, 78, 78, 85, 85, 90, 90, 96, 96, 102, 102, 111, 111, 124, 124, 131, 131, 132, 132, 138, 138, 147, 147, 173, 173, 178, 178, 187, 187, 207, 207, 219, 219, 228, 228, 245, 245, 250, 250, 254, 254, 263, 263, 273, 273, 276, 276, 281, 281, 310, 310, 374, 374, 377, 377, 383, 383, 389, 389, 395, 395, 396, 396, 398, 398, 472, 472, 474, 474, 477, 477, 480, 480, 481, 481, 484, 484, 493, 493, 497, 497, 500, 500, 518, 518, 690, 690, 694, 694, 697, 697, 701, 701, 703, 703, 719, 719, 776, 776, 823, 823], "q = (0, 1/2, 1/2)": [57, 57, 62, 62, 80, 80, 81, 81, 95, 95, 97, 97, 107, 107, 108, 108, 116, 116, 122, 122, 128, 128, 129, 129, 147, 147, 149, 149, 163, 163, 166, 166, 170, 170, 170, 170, 203, 203, 206, 206, 248, 248, 249, 249, 261, 261, 264, 264, 269, 269, 270, 270, 274, 274, 278, 278, 333, 333, 335, 335, 380, 380, 381, 381, 382, 382, 384, 384, 392, 392, 392, 392, 475, 475, 475, 475, 480, 480, 482, 482, 490, 490, 491, 491, 496, 496, 496, 496, 522, 522, 523, 523, 690, 690, 690, 690, 702, 702, 706, 706, 710, 710, 714, 714, 770, 770, 771, 771]}, "dispersion_cm-1": {"(ζ, 0, 0)": {"ζ = 0": [0, 0, 0, 56, 69, 70, 73, 76, 81, 82, 83, 87, 90, 94, 96, 102, 103, "…", 719, 729, 808, 819, 841], "ζ = 1/4*": [23, 24, 59, 59, 71, 72, 72, 75, 78, 80, 82, 84, 89, 94, 96, "…", 727, 740, 798, 813, 833], "ζ = 1/2": [36, 48, 57, 63, 65, 66, 76, 77, 77, 81, 83, 94, 97, 97, 100, "…", 727, 758, 787, 804, 823]}, "(0, ζ, 0)": {"ζ = 0": [0, 0, 0, 56, 69, 70, 73, 77, 81, 82, 82, 89, 91, 94, 96, 102, 104, "…", 720, 729, 808, 809, 842], "ζ = 1/4*": [37, 48, 63, 65, 65, 76, 80, 86, 87, 88, 89, 91, 96, 99, 100, "…", 727, 742, 776, 795, 807], "ζ = 1/2": [40, 40, 74, 74, 79, 79, 83, 83, 92, 92, 96, 96, 107, 107, 109, 109, 117, 117, 125, 125, 134, 134, 135, 135, 137, 137, 144, 144, 158, 158, "…", 706, 706, 712, 712, 726, 726, 740, 740, 788, 788]}, "(0, 0, ζ)": {"ζ = 0": [0, 0, 0, 56, 69, 70, 73, 76, 81, 82, 82, 87, 89, 94, 96, 102, 103, "…", 719, 729, 808, 841, 842], "ζ = 1/4*": [26, 29, 40, 60, 64, 71, 72, 76, 77, 82, 84, 84, 89, 90, 93, "…", 718, 745, 799, 842, 842], "ζ = 1/2": [48, 48, 56, 56, 66, 66, 69, 69, 80, 80, 83, 83, 90, 90, 97, 97, 100, 100, 106, 106, 124, 124, 130, 130, 135, 135, 146, 146, 154, 154, "…", 698, 698, 701, 701, 715, 715, 774, 774, 842, 842]}}, "density_of_states": {"bin_width_cm-1": 50, "percent_of_modes": [2, 11, 13, 8, 7, 11, 3, 12, 0, 15, 3, 0, 0, 5, 6, 2, 1]}, "mean_frequency_cm-1": 338, "mean_frequency_by_element_cm-1": {"La": 142, "Si": 569, "F": 333}, "debye_temperature_of_the_mean_frequency_K": 649, "widest_gap_cm-1": 121, "branch_groups": [{"branches": 56, "range_cm-1": [0, 286], "kinetic_energy_percent": {"F": 76, "La": 21}}, {"branches": 16, "range_cm-1": [303, 406], "kinetic_energy_percent": {"F": 98}}, {"branches": 20, "range_cm-1": [471, 565], "kinetic_energy_percent": {"F": 85, "Si": 14}}, {"branches": 16, "range_cm-1": [686, 842], "kinetic_energy_percent": {"F": 56, "Si": 44}}], "zero_point_energy_meV_per_atom": 62.9, "vibrational_free_energy_meV_per_atom": {"50 K": 63, "100 K": 60, "200 K": 49, "298 K": 30, "600 K": -64, "1000 K": -245}, "vibrational_entropy_J_per_K_mol_atoms": {"50 K": 2.0, "100 K": 6.4, "200 K": 14.9, "298 K": 22.0, "600 K": 37.1, "1000 K": 49.2}, "isochoric_heat_capacity_J_per_K_mol_atoms": {"50 K": 4.0, "100 K": 9.0, "200 K": 15.8, "298 K": 19.4, "600 K": 23.2, "1000 K": 24.3}, "isochoric_specific_heat_at_298_K_J_per_g_K": 0.583, "mean_on_site_force_constant_N_per_m": {"La": 222, "Si": 622, "F": 165}, "rms_displacement_along_one_axis_at_298_K_Å": {"La": 0.084, "Si": 0.08, "F": 0.124}, "rms_displacement_along_one_axis_at_0_K_Å": {"La": 0.034, "Si": 0.042, "F": 0.065}, "rms_displacement_by_axis_at_298_K_Å": {"La": {"a": 0.073, "b": 0.1, "c": 0.075}, "Si": {"a": 0.081, "b": 0.084, "c": 0.079}, "F": {"a": 0.122, "b": 0.132, "c": 0.117}}}, "structure": {"cell": {"a": 9.026, "b": 5.117, "c": 12.218, "beta": 120.07}, "sites": [["La", "4e", 0.1877, 0.2404, 0.2586], ["Si", "4e", 0.2824, 0.745, 0.0425], ["F", "4e", 0.0653, 0.7391, 0.9554], ["F", "4e", 0.052, 0.6788, 0.7208], ["F", "4e", 0.274, 0.5483, 0.1507], ["F", "4e", 0.274, 0.007, 0.1229], ["F", "4e", 0.2902, 0.0193, 0.4625], ["F", "4e", 0.2918, 0.5575, 0.4355], ["F", "4e", 0.5019, 0.2431, 0.3698]], "relaxed_in": "r²SCAN", "starting_structure": "a guess, made by putting other elements into a known structure and scaling its cell"}, "ground_state": {"method": "r²SCAN", "program": "dft", "energy_above_hull_meV_per_atom": 0, "magnetic_order": "none"}, "notes_on_the_results": {"notes": ["The zone's boundary is listed only where a wave doubles the cell. The softest mode there has 58% of its kinetic energy on La and 37% on F. F moves furthest.", "The remaining notes are on the crystal's structure and ground state.", "The crystal's relaxation moved far from the starting structure."]}, "run_times": {"this_property": ["r²SCAN single point, 247 runs: from 16 s (36 atoms, 32 k-points) to 82 s (72 atoms, 16 k-points) on 16 vCPUs (Intel Xeon), summing to 2.8 h.", "r²SCAN DFPT permittivity and Born charges with their ground state (36 atoms, 24 k-points, further k-points of its own for the field's response): 41 s on 16 vCPUs (Intel Xeon).", "phonopy, phonon spectrum and thermal properties from given force constants (36 atoms): 11 s on 4 vCPUs (AMD EPYC).", "phonopy, phonon density of states from given force constants (36 atoms): 4 s on 4 vCPUs (AMD EPYC).", "phonopy, phonon dispersion from given force constants (36 atoms): 2 s on 4 vCPUs (AMD EPYC).", "Together these used 45 vCPU-hours."]}}